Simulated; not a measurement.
{"what": "One Ar atom of 50 eV hits Si(100)-(2×1), with one F on each dimer atom, along the normal, as an ion from a plasma would", "aimed_at": "point 1 of an evenly scattered sequence", "series": "Other records change one of the energy, the projectile, the angle, the aim and the surface.", "method": "Born–Oppenheimer dynamics on r²SCAN forces from plane-wave PAW DFT in VASP, at a cutoff of 400 eV, with the PAW files Si_GW, H_GW, F_GW_new and Ar_GW, the Γ point, Gaussian smearing of 0.08 eV and no dipole correction. Our script moved the atoms by velocity Verlet, with a varying time step. The slab was relaxed in r²SCAN, to forces of 0.02 eV/Å, and starts at rest, with no thermal or zero-point motion. The Ar arrives as a neutral atom with 50 eV far from the surface, and stands for an ion that has been neutralised on its way in. The atoms at the slab's back are on weak springs, with friction and a mass of at least 16 daltons, so that they take up the shock as a deep solid would. Atoms over 6.1 Å to the side of the first contact have a weaker friction, which takes up what would have spread sideways, unless the projectile has touched them or they're off their sites. Spin-polarised states are tried as atoms come loose. They're also tried every 70 steps while a bond is broken. If a trial's state is lower, and the atom or group that gains the moment is loose, that gets the difference back as motion, having been pulled back by too high a state. Otherwise the difference is lost. Whatever comes clear of the slab is taken out of the cell, and its energy is corrected for the rest of its way by calculating it and the slab apart. The run ends 60 fs after the last atom had 1 eV or was on its way out, or at a limit of time or steps. It goes on for up to 510 fs after the hardest collision while a halogen, or a projectile heavier than He, is driven in and most of the energy is potential, since it may then rebound. If a bond has changed, an atom other than H is over 2 Å from its place, or the slab has gained or lost an atom, it's then relaxed with its back held, which is a sudden quench.", "surface": "The slab was cut from the bulk crystal, with 7 atomic layers and an H-capped back. The lowest 2 layers and their H are held. For this impact it was repeated sideways, to 2 times the area and thickened by 2.7 Å of its crystal. The cell is Si₁₄₄F₁₆H₃₂, over 236 Å², and 13.2 Å thick. Here only 64 atoms count as its back, and the rest are free.", "known_errors": "This is one trajectory, and no yield or mean. The first collision changes smoothly with the aim and the energy, but what leaves and what damage stays can change wholly with a shift of a few tenths of an Å, as a real surface's vibrations would bring. The surface is undamaged, where one under a plasma is soon disordered. The electrons stay in their ground state, so an ion's neutralisation energy and any heating of the electrons are left out. Along the part of its path that lies no more than 1 Å outside the slab, Lindhard and Scharff's formula puts the projectile's loss to them at 3.3 eV (7% of its energy), which is only a rough guide for so slow an atom. The usual cells' sizes and frictions were tested with the learned potential NEP89 and a ZBL repulsion, on 780 impacts of Ar at 25 to 75 eV on 13 surfaces, against cells of about 800 to 1,500 atoms, which for the amorphous ones were wider but no deeper. The projectile's fate was the same in 97%, and the energy that it kept differed by a mean 0.4% of the impact's. Where either cell lost an atom off its top, both lost as many in about 70%. The counts of broken bonds differed by 28% of their mean. This sort of impact hasn't been checked against measurements.", "depths": "Depths count down from the host's top, which is the highest atom of its own elements in the slab at rest, outside any loose molecule, and are negative above that. Bonds are judged by distance.", "first_atoms_near_the_line_of_flight_in_r²SCAN": [{"atom": "Si", "depth_Å": 2.46, "off_the_line_by_Å": 1.31, "bonded_to": "4 Si", "its_shortest_bond_Å": 2.37}, {"atom": "Si", "depth_Å": 3.85, "off_the_line_by_Å": 0.63, "bonded_to": "4 Si", "its_shortest_bond_Å": 2.37}, {"atom": "Si", "depth_Å": 5.28, "off_the_line_by_Å": 1.89, "bonded_to": "4 Si", "its_shortest_bond_Å": 2.34}, {"atom": "Si", "depth_Å": 8.01, "off_the_line_by_Å": 1.31, "bonded_to": "4 Si", "its_shortest_bond_Å": 2.34}], "outcome_in_r²SCAN": "The Ar is still trapped at the end, and once relaxed lies 2.5 Å beneath the host's top, 2.58 Å from the nearest Si. Nothing leaves within 560 fs. Once relaxed, atoms of the slab that have moved by over 1 Å: 3 Si (the deepest began 3.8 Å beneath the host's top). The furthest move is 1.35 Å. Bonds between its remaining atoms that are broken: 3 Si–Si. New ones: 2 Si–Si (2.34 to 2.47 Å).", "the_trajectory_in_r²SCAN": {"fs": 560, "steps": 246, "the_projectile's_greatest_depth_Å": 4.61, "its_closest_approaches_Å": {"F": 2.14, "Si": 1.44}, "greatest_kinetic_energy_of_one_of_the_slab's_atoms_eV": {"Si": {"in_the_trajectory": 26.3, "from_a_head-on_collision_of_two_free_atoms": 48.48}, "F": {"in_the_trajectory": 0.48, "from_a_head-on_collision_of_two_free_atoms": 43.68}}, "where_the_energy_is_at_the_end_eV": {"the_motion_of_all_that_left": 0.0, "the_motion_of_all_that_stayed": 5.84, "potential_energy": 12.29, "taken_up_by_friction": 32.11, "lost_by_the_total's_error": -0.25}, "some_steps": {"columns": ["fs", "the projectile's depth, Å", "its kinetic energy, eV", "its nearest atom, Å", "the slab's kinetic energy, eV", "the potential energy, eV"], "rows": [[0.8, -3.99, 50.02, "F 3.23", 0.0, -0.02], [5.0, -3.34, 49.94, "F 2.77", 0.0, 0.07], [9.2, -2.69, 49.55, "F 2.40", 0.0, 0.49], [13.4, -2.04, 48.71, "F 2.17", 0.06, 1.31], [17.7, -1.39, 48.29, "F 2.16", 0.26, 1.55], [21.9, -0.74, 48.36, "F 2.38", 0.49, 1.26], [26.2, -0.09, 47.44, "Si 2.66", 0.61, 2.1], [30.5, 0.56, 44.76, "Si 2.28", 0.68, 4.73], [48.0, 2.67, 13.98, "Si 1.44", 12.82, 23.49], [56.0, 2.97, 2.61, "Si 2.02", 31.71, 15.84], [221.0, 3.96, 0.91, "Si 2.75", 6.2, 19.73], [326.0, 2.26, 0.97, "Si 2.46", 7.28, 15.48], [521.0, 2.72, 0.49, "Si 2.76", 6.16, 12.35]]}}, "the_hardest_collision": {"about": "The step with the greatest force on the projectile, before anything had left. Its potential energy counts from the slab at rest and the projectile far away, and is a single point in each method on r²SCAN's structures. ", "fs": 48.0, "depth_Å": 2.67, "nearest_atom": "Si", "distance_Å": 1.44, "r²SCAN_force_eV_per_Å": 51.1, "the_projectile's_kinetic_energy_eV": 13.98, "potential_energy_eV": {"r²SCAN": 23.48, "r²SCAN+rVV10": 23.28, "PBEsol": 22.31, "RPBE": 24.09}, "the_methods'_spread": "1.78 eV, which is 4% of the impact's energy"}, "afterwards": {"about": "The slab was relaxed in r²SCAN to forces of 0.05 eV/Å, which can leave a few tenths of an eV of strain. The lasting energy is that of this slab over the untouched slab's and the free projectile's. The other methods' are single points on r²SCAN's structures. One k-point couples the damage to its periodic images, so each method's value includes +0.32 eV, by which a shifted 2×2 mesh changes r²SCAN's on the same structures.", "lasting_energy_eV (negative is downhill)": {"r²SCAN": 6.28, "r²SCAN+rVV10": 6.12, "PBEsol": 5.37, "RPBE": 6.07}, "methods_on_its_sign": "they agree", "starting_places_with_no_like_atom_within_1_Å": "3 Si", "the_projectile's_place": "-0.52 -0.37 -2.46", "the_furthest_moves_of_over_1_Å": ["Si from -0.51 -0.37 -3.85 to 0.11 0.22 -4.89", "Si from -1.87 -1.72 -2.46 to -2.61 -2.50 -1.65", "Si from 0.85 1.00 -2.46 to 1.73 1.85 -1.94"]}, "starting_structure": {"about": "36 atoms at and beneath the first contact, relaxed in r²SCAN. All places are in Cartesian Å, with x and y from the aim, and z from the host's top. The line of flight crosses x = y = 0 at z = 3.50.", "cell": [[10.872, 10.872, 0.0], [-10.872, 10.872, 0.0], [0.0, 0.0, 27.2]], "r²SCAN_gap_on_these_k-points_eV": 1.16, "atoms": ["F -2.00 1.12 1.52", "F 0.72 3.84 1.52", "F -4.72 -1.60 1.52", "F 3.43 -4.32 1.52", "F 0.96 -1.85 1.51", "F 3.68 0.87 1.51", "F -1.75 -4.56 1.51", "Si 1.35 -2.23 0.00", "Si -2.38 1.50 0.00", "Si 4.07 0.49 0.00", "Si 0.34 4.22 0.00", "Si 3.06 -3.94 0.00", "Si -1.37 -4.94 0.00", "Si -4.09 3.21 0.00", "Si -5.09 -1.22 0.00", "Si -0.57 2.41 -1.19", "Si -3.29 -0.31 -1.19", "Si 4.87 -3.03 -1.19", "Si 2.26 -0.42 -1.20", "Si -0.45 -3.14 -1.20", "Si 4.98 2.30 -1.20", "Si 2.15 5.13 -1.20", "Si 0.85 1.00 -2.46", "Si -1.87 -1.72 -2.46", "Si 3.56 3.71 -2.46", "Si 3.57 -1.73 -2.67", "Si -1.87 3.71 -2.67", "Si 0.85 -4.44 -2.67", "Si -4.59 0.99 -2.67", "Si -0.51 -0.37 -3.85", "Si 2.21 2.35 -3.85", "Si -3.23 -3.08 -3.85", "Si 2.21 -3.08 -4.00", "Si -3.23 2.35 -4.00", "Si 0.83 -1.70 -5.28", "Si -1.84 0.97 -5.28"]}, "run_times": ["r²SCAN relaxation in VASP (192 atoms): 1,748 s on 32 vCPUs (AMD EPYC).", "single points of a free atom or molecule in VASP, in several spin states (r²SCAN) (1 atoms): 32 s on 16 vCPUs (AMD EPYC).", "a leg of a r²SCAN trajectory in VASP, 6 runs (193 atoms): 957 to 7,497 s each on 32 vCPUs (AMD EPYC, Intel Xeon).", "single points in VASP (r²SCAN, r²SCAN+rVV10, PBEsol, RPBE), 3 runs (192 to 193 atoms): 603 to 1,035 s each on 32 vCPUs (AMD EPYC, Intel Xeon).", "single points of a free atom or molecule in VASP, in several spin states (r²SCAN, r²SCAN+rVV10, PBEsol, RPBE) (1 atoms): 54 s on 16 vCPUs (AMD EPYC).", "r²SCAN relaxation in VASP, after an impact (193 atoms): 3,676 s on 32 vCPUs (Intel Xeon).", "single point in VASP (r²SCAN), 2 runs (192 to 193 atoms): 692 to 1,005 s each on 32 vCPUs (AMD EPYC).", "r²SCAN single point in VASP, with Bader's charges by critic2 (192 atoms): 302 s on 32 vCPUs (Intel Xeon)."]}